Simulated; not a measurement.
{"series": "Wet etching by H₃O⁺ (hydrolysis), with 3 further water molecules: M(OH)F(H₂O)–OM(OH)₂(H₂O)", "what_changes": "the element M", "about": "These values are gathered from the members' own records, and the series may have further members that aren't given here. A pair of members is compared in the methods that have both. The methods disagree on it if two put it in opposite orders, each by more than any stated margin, and it's otherwise too close to tell if one is within that margin. Signs are counted likewise. A percentage is null where the mean size is within the margin. Agreement between methods doesn't show that they're right.", "quantities": [{"quantity": "the free-energy barrier at 25 °C, in kJ/mol, as the largest rise from the separate reactants, their complex or an intermediate", "methods_and_checks": ["Each cluster is a free molecule, whose name gives the bond that breaks after a dash, or as atoms 1 and 2 of its SMILES, and one step's rate isn't a film's etch rate. The functionals' values are def2-TZVPD single points by PySCF 2.15.1, in SMD water unless another continuum is named, on B3LYP-D4's structures, which a learned potential proposed, and with B3LYP-D4's vibrations. Any CCSD(T) is Psi4 1.11's DLPNO, with MP2's correction to the basis limit and ωB97M-V's solvation. The separate reactants are the cluster alone, and the etchant with its waters, each at 1 mol/L but for water, which is pure. Every method's barrier is along the path whose top is the lowest found by ωB97M-V, though it may start from a minimum beside that path, and every method's highest free energy is on that same path, which needn't be the lowest by the other methods. These calculations missed their check against measurements. ωB97M-V's barriers are 13 kJ/mol (17%) off on average for molecules in water, and order 49 of 53 clearly different pairs rightly, but its differences are about as far off as the measured ones are large. Against films' etch rates it's 27 kJ/mol (30%) off for Si, Ge and their compounds, and 44 (54%) too low for metals' oxides. It orders only 24 of 35 clear pairs of films rightly, and wrongly makes nitride faster than silica in dilute HF, and Ge slower than Si in H₂O₂.", "A metal starts with at most four neighbours here, fewer than it has in many solids, and so may react far more easily than its film. Its levels include its uptake of water, which is taken to be fast, so they aren't like for like with a nonmetal's. It can take up only the case's own few waters, which it shares with any second metal, so it may still have too few.", "Water's own path also runs in such a bath, so a barrier above water's doesn't mean that this etchant slows the step."], "members": [{"member": "Al(OH)F(H₂O)–OAl(OH)₂(H₂O)", "note": "Hydrolysis. The cluster's form has OH(Al) and OH(Al)(Al) in place of the named form's O(Al)(Al) and OH₂(Al), since none was found that is clearly lower by ωB97M-V.", "ωB97M-V": 62.9, "PBE0-D3(BJ)": 56.3, "r²SCAN-D4": 54.6, "LC-ωPBE-D3(BJ)": 61.0, "ωB97M-V in C-PCM": 79.8}, {"member": "Ga(OH)F(H₂O)–OGa(OH)₂(H₂O)", "note": "Hydrolysis. The cluster's form has OH(Ga) and OH(Ga)(Ga) in place of the named form's O(Ga)(Ga) and OH₂(Ga), since none was found that is clearly lower by ωB97M-V.", "ωB97M-V": 54.6, "PBE0-D3(BJ)": 46.3, "r²SCAN-D4": 48.7, "LC-ωPBE-D3(BJ)": 51.5, "ωB97M-V in C-PCM": 66.3}, {"member": "In(OH)F(H₂O)–OIn(OH)₂(H₂O)", "note": "Hydrolysis. The cluster's form has OH(In) and OH(In)(In) in place of the named form's O(In)(In) and OH₂(In), since none was found that is clearly lower by ωB97M-V.", "ωB97M-V": 42.4, "PBE0-D3(BJ)": 34.7, "r²SCAN-D4": 39.4, "LC-ωPBE-D3(BJ)": 38.7, "ωB97M-V in C-PCM": 44.1}, {"member": "Sc(OH)F(H₂O)–OSc(OH)₂(H₂O)", "note": "Hydrolysis. The cluster's form has OH(Sc) and OH(Sc)(Sc) in place of the named form's O(Sc)(Sc) and OH₂(Sc), since none was found that is clearly lower by ωB97M-V.", "ωB97M-V": 47.7, "PBE0-D3(BJ)": 38.5, "r²SCAN-D4": 40.1, "LC-ωPBE-D3(BJ)": 43.2, "ωB97M-V in C-PCM": 47.3}, {"member": "Y(OH)F(H₂O)–OY(OH)₂(H₂O)", "note": "Hydrolysis. The cluster's form has OH(Y) and OH(Y)(Y) in place of the named form's O(Y)(Y) and OH₂(Y), since none was found that is clearly lower by ωB97M-V.", "ωB97M-V": 50.8, "PBE0-D3(BJ)": 40.3, "r²SCAN-D4": 42.9, "LC-ωPBE-D3(BJ)": 45.6, "ωB97M-V in C-PCM": 65.4}], "agreement": {"margin": 4.0, "all methods": {"on_each_member's_sign": {"agree": 5, "disagree": 0}, "on_each_pair's_order": {"agree": 6, "disagree": 0, "too_close_to_tell": 4}}, "PBE0-D3(BJ) against ωB97M-V": {"on_each_member's_sign": {"agree": 5, "disagree": 0}, "on_each_pair's_order": {"agree": 7, "disagree": 0, "too_close_to_tell": 3}, "mean_difference": -8.46, "mean_absolute_difference_as_percent_of_the_mean_size": 16.4, "mean_absolute_difference_in_changes_between_members_as_percent_of_their_mean_size": 19.4}, "r²SCAN-D4 against ωB97M-V": {"on_each_member's_sign": {"agree": 5, "disagree": 0}, "on_each_pair's_order": {"agree": 6, "disagree": 0, "too_close_to_tell": 4}, "mean_difference": -6.54, "mean_absolute_difference_as_percent_of_the_mean_size": 12.7, "mean_absolute_difference_in_changes_between_members_as_percent_of_their_mean_size": 26.3}, "LC-ωPBE-D3(BJ) against ωB97M-V": {"on_each_member's_sign": {"agree": 5, "disagree": 0}, "on_each_pair's_order": {"agree": 8, "disagree": 0, "too_close_to_tell": 2}, "mean_difference": -3.68, "mean_absolute_difference_as_percent_of_the_mean_size": 7.1, "mean_absolute_difference_in_changes_between_members_as_percent_of_their_mean_size": 16.7}, "ωB97M-V in C-PCM against ωB97M-V": {"on_each_member's_sign": {"agree": 5, "disagree": 0}, "on_each_pair's_order": {"agree": 7, "disagree": 0, "too_close_to_tell": 3}, "mean_difference": 8.9, "mean_absolute_difference_as_percent_of_the_mean_size": 17.5, "mean_absolute_difference_in_changes_between_members_as_percent_of_their_mean_size": 99.2}}}, {"quantity": "the path's highest free energy above the separate reactants at 25 °C, in kJ/mol", "methods_and_checks": ["Each cluster is a free molecule, whose name gives the bond that breaks after a dash, or as atoms 1 and 2 of its SMILES, and one step's rate isn't a film's etch rate. The functionals' values are def2-TZVPD single points by PySCF 2.15.1, in SMD water unless another continuum is named, on B3LYP-D4's structures, which a learned potential proposed, and with B3LYP-D4's vibrations. Any CCSD(T) is Psi4 1.11's DLPNO, with MP2's correction to the basis limit and ωB97M-V's solvation. The separate reactants are the cluster alone, and the etchant with its waters, each at 1 mol/L but for water, which is pure. Every method's barrier is along the path whose top is the lowest found by ωB97M-V, though it may start from a minimum beside that path, and every method's highest free energy is on that same path, which needn't be the lowest by the other methods. These calculations missed their check against measurements. ωB97M-V's barriers are 13 kJ/mol (17%) off on average for molecules in water, and order 49 of 53 clearly different pairs rightly, but its differences are about as far off as the measured ones are large. Against films' etch rates it's 27 kJ/mol (30%) off for Si, Ge and their compounds, and 44 (54%) too low for metals' oxides. It orders only 24 of 35 clear pairs of films rightly, and wrongly makes nitride faster than silica in dilute HF, and Ge slower than Si in H₂O₂.", "A metal starts with at most four neighbours here, fewer than it has in many solids, and so may react far more easily than its film. Its levels include its uptake of water, which is taken to be fast, so they aren't like for like with a nonmetal's. It can take up only the case's own few waters, which it shares with any second metal, so it may still have too few.", "Water's own path also runs in such a bath, so a barrier above water's doesn't mean that this etchant slows the step."], "members": [{"member": "Al(OH)F(H₂O)–OAl(OH)₂(H₂O)", "ωB97M-V": 3.7, "PBE0-D3(BJ)": 4.0, "r²SCAN-D4": -8.4, "LC-ωPBE-D3(BJ)": 6.1, "ωB97M-V in C-PCM": 1.2}, {"member": "Ga(OH)F(H₂O)–OGa(OH)₂(H₂O)", "ωB97M-V": 16.1, "PBE0-D3(BJ)": 19.7, "r²SCAN-D4": 5.3, "LC-ωPBE-D3(BJ)": 25.4, "ωB97M-V in C-PCM": 16.3}, {"member": "In(OH)F(H₂O)–OIn(OH)₂(H₂O)", "ωB97M-V": -55.3, "PBE0-D3(BJ)": -39.0, "r²SCAN-D4": -61.9, "LC-ωPBE-D3(BJ)": -47.5, "ωB97M-V in C-PCM": -85.7}, {"member": "Sc(OH)F(H₂O)–OSc(OH)₂(H₂O)", "ωB97M-V": -85.3, "PBE0-D3(BJ)": -64.5, "r²SCAN-D4": -80.9, "LC-ωPBE-D3(BJ)": -74.5, "ωB97M-V in C-PCM": -115.5}, {"member": "Y(OH)F(H₂O)–OY(OH)₂(H₂O)", "ωB97M-V": -92.2, "PBE0-D3(BJ)": -74.6, "r²SCAN-D4": -91.2, "LC-ωPBE-D3(BJ)": -84.2, "ωB97M-V in C-PCM": -131.0}], "agreement": {"margin": 4.0, "all methods": {"on_each_member's_sign": {"agree": 4, "disagree": 1}, "on_each_pair's_order": {"agree": 10, "disagree": 0}}, "PBE0-D3(BJ) against ωB97M-V": {"on_each_member's_sign": {"agree": 4, "disagree": 0, "too_close_to_tell": 1}, "on_each_pair's_order": {"agree": 10, "disagree": 0}, "mean_difference": 11.7, "mean_absolute_difference_as_percent_of_the_mean_size": 23.2, "mean_absolute_difference_in_changes_between_members_as_percent_of_their_mean_size": 18.0}, "r²SCAN-D4 against ωB97M-V": {"on_each_member's_sign": {"agree": 4, "disagree": 0, "too_close_to_tell": 1}, "on_each_pair's_order": {"agree": 10, "disagree": 0}, "mean_difference": -4.82, "mean_absolute_difference_as_percent_of_the_mean_size": 13.8, "mean_absolute_difference_in_changes_between_members_as_percent_of_their_mean_size": 14.7}, "LC-ωPBE-D3(BJ) against ωB97M-V": {"on_each_member's_sign": {"agree": 4, "disagree": 0, "too_close_to_tell": 1}, "on_each_pair's_order": {"agree": 10, "disagree": 0}, "mean_difference": 7.66, "mean_absolute_difference_as_percent_of_the_mean_size": 15.2, "mean_absolute_difference_in_changes_between_members_as_percent_of_their_mean_size": 6.0}, "ωB97M-V in C-PCM against ωB97M-V": {"on_each_member's_sign": {"agree": 4, "disagree": 0, "too_close_to_tell": 1}, "on_each_pair's_order": {"agree": 10, "disagree": 0}, "mean_difference": -20.3, "mean_absolute_difference_as_percent_of_the_mean_size": 40.4, "mean_absolute_difference_in_changes_between_members_as_percent_of_their_mean_size": 34.7}}}]}